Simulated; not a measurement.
{"material": "amorphous Y₃₉Si₃₇Sr₂₄ oxide", "family": "silicate, aluminate and oxynitride glasses", "design": {"Al": 0, "Mg": 0, "Sr": 24, "La": 0, "Y": 39, "Sc": 0, "Ta": 0, "Ti": 0, "nitrogen": 0}, "nominal_atomic_percent": {"Y": 15.21, "Si": 14.43, "Sr": 9.36, "O": 61.01}, "method": "One small cell of this glass, which a learned potential quenched from the melt. r²SCAN in the DFT code relaxed the atoms without spin, in a cell whose volume the potential had set, and HSE06 was run on the result. A gap lies between a cell's highest filled and lowest empty levels at Γ, so tail and defect states count. The formation energy is from the elements' crystals and O₂ and N₂ molecules, with no correction. The quench is many orders of magnitude faster than any real melt's, and the glass has no hydrogen or pores, so a deposited film may be denser or lighter. This composition may crystallise or unmix when it is really melted.", "check_against_measurements": "None of these values has been checked against measurements.", "atoms_in_the_cell": {"O": 47, "Si": 11, "Sr": 7, "Y": 12}, "shows_crystalline_order": false, "formation_energy_ev_per_atom": -3.407, "r2scan_gap_ev": 4.393, "hse06_gap_ev": 5.397, "relaxation": {"converged": true, "steps": 10, "energy_change_ev": -0.146, "largest_force_left_ev_per_angstrom": 0.025}, "structure_from_the_learned_potential": {"cubic_cell_side_angstrom": 10.347, "positions_angstrom": {"O": [[3.808, 5.176, 6.69], [7.941, 7.956, 1.185], [10.25, 6.736, 1.143], [4.185, 2.289, 7.843], [3.017, 10.32, 3.737], [0.826, 7.809, 8.152], [5.209, 2.128, 3.015], [0.291, 3.354, 5.229], [0.208, 1.598, 9.635], [5.7, 4.885, 8.43], [3.593, 9.542, 6.971], [7.967, 3.094, 4.233], [1.127, 5.586, 6.235], [3.223, 3.651, 1.785], [0.469, 5.535, 3.638], [6.058, 3.545, 6.089], [9.492, 0.262, 4.174], [6.921, 1.901, 8.354], [6.434, 7.371, 3.298], [1.96, 1.463, 6.168], [2.561, 5.97, 0.595], [7.14, 0.353, 5.266], [6.488, 9.921, 2.347], [8.283, 6.054, 9.728], [5.142, 2.291, 10.277], [0.865, 1.679, 1.954], [9.451, 3.485, 8.092], [1.749, 3.629, 8.835], [3.061, 3.016, 4.325], [9.184, 0.536, 6.885], [8.948, 5.497, 5.579], [0.083, 9.739, 0.587], [7.483, 8.127, 8.139], [5.306, 8.127, 0.984], [3.853, 7.752, 4.536], [4.309, 7.686, 8.463], [1.445, 8.483, 4.941], [8.114, 5.366, 1.994], [5.356, 5.416, 0.6], [5.281, 10.338, 8.931], [8.732, 8.485, 5.612], [2.879, 9.616, 9.643], [6.271, 6.063, 6.057], [2.384, 8.141, 2.375], [8.636, 1.35, 1.096], [10.101, 3.95, 0.258], [4.939, 4.778, 3.436]], "Si": [[10.24, 0.998, 0.849], [4.142, 3.376, 3.141], [5.358, 1.69, 8.768], [5.433, 4.877, 6.803], [6.557, 8.357, 2.024], [0.085, 4.968, 5.11], [4.027, 9.299, 8.521], [8.679, 10.114, 5.535], [2.693, 8.723, 3.901], [0.211, 3.236, 9.238], [8.664, 6.438, 0.919]], "Sr": [[1.169, 0.038, 7.806], [7.519, 3.698, 10.281], [8.023, 10.179, 9.283], [4.191, 0.385, 1.448], [4.466, 1.241, 5.531], [6.046, 8.329, 5.675], [9.998, 7.983, 3.407]], "Y": [[8.157, 2.679, 6.465], [2.26, 3.542, 6.623], [7.085, 5.081, 4.091], [2.598, 7.229, 6.567], [9.159, 7.002, 7.388], [3.884, 4.188, 9.941], [1.491, 7.953, 0.091], [1.185, 1.476, 4.178], [7.53, 1.347, 3.117], [4.228, 6.484, 2.148], [1.097, 4.73, 1.707], [6.126, 6.867, 9.432]]}}, "structure_relaxed_by_dft": {"cubic_cell_side_angstrom": 10.347, "positions_angstrom": {"O": [[3.859, 5.209, 6.693], [7.817, 7.862, 1.09], [10.208, 6.758, 1.143], [4.181, 2.267, 7.8], [2.971, 10.319, 3.711], [0.742, 7.838, 8.217], [5.245, 2.122, 2.984], [0.367, 3.411, 5.147], [0.108, 1.645, 9.591], [5.705, 4.87, 8.478], [3.471, 9.519, 7.012], [7.986, 3.084, 4.284], [1.168, 5.602, 6.227], [3.263, 3.733, 1.826], [0.709, 5.547, 3.582], [6.055, 3.564, 6.104], [9.493, 0.287, 4.203], [6.894, 1.89, 8.373], [6.547, 7.336, 3.368], [1.928, 1.458, 6.154], [2.52, 5.945, 0.537], [7.146, 0.391, 5.315], [6.526, 9.866, 2.39], [8.265, 5.995, 9.711], [5.076, 2.253, 10.259], [0.792, 1.917, 1.92], [9.445, 3.524, 7.962], [1.725, 3.616, 8.787], [3.142, 2.971, 4.353], [9.191, 0.526, 6.914], [9.076, 5.673, 5.348], [0.123, 9.86, 0.64], [7.517, 8.136, 8.171], [5.23, 8.074, 1.104], [3.872, 7.811, 4.56], [4.368, 7.686, 8.433], [1.444, 8.462, 4.937], [8.152, 5.33, 2.006], [5.342, 5.384, 0.615], [5.269, 10.307, 8.865], [8.717, 8.514, 5.641], [2.895, 9.564, 9.678], [6.391, 6.062, 6.168], [2.392, 8.123, 2.372], [8.6, 1.411, 1.122], [10.032, 4.012, 0.146], [4.974, 4.769, 3.484]], "Si": [[10.208, 1.114, 0.849], [4.188, 3.373, 3.158], [5.323, 1.665, 8.757], [5.475, 4.891, 6.848], [6.541, 8.296, 2.073], [0.196, 5.021, 5.029], [4.002, 9.271, 8.524], [8.685, 10.132, 5.556], [2.676, 8.714, 3.887], [0.167, 3.275, 9.149], [8.651, 6.388, 0.896]], "Sr": [[1.172, 0.069, 7.834], [7.452, 3.678, 10.295], [8.085, 10.196, 9.253], [4.215, 0.286, 1.452], [4.391, 1.154, 5.528], [6.099, 8.309, 5.712], [9.942, 7.839, 3.507]], "Y": [[8.07, 2.604, 6.479], [2.295, 3.547, 6.575], [7.117, 5.083, 4.131], [2.627, 7.242, 6.547], [9.156, 6.983, 7.399], [3.879, 4.202, 9.915], [1.44, 7.972, 0.14], [1.168, 1.494, 4.167], [7.511, 1.361, 3.143], [4.133, 6.378, 2.146], [1.071, 4.621, 1.65], [6.15, 6.891, 9.501]]}}, "run_times": ["a learned potential's quench at 7 K/ps in LAMMPS, 4 melts to a run, 4 runs (398 to 402 atoms): 2,899 to 3,041 s each on 4 vCPUs (AMD EPYC).", "a learned potential's quench of 6 small cells in LAMMPS (80 atoms): 173 s on 4 vCPUs (AMD EPYC).", "r²SCAN relaxation, 6 runs (77 to 82 atoms): 38 to 109 s each on 16 vCPUs (Intel Xeon).", "r²SCAN single point, 6 runs (77 to 82 atoms): 8 to 16 s each on 16 vCPUs (Intel Xeon).", "HSE06 single point, 6 runs (77 to 82 atoms): 21 to 38 s each on 16 vCPUs (Intel Xeon)."]}